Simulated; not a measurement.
{"formula": "Gd2AgAl3", "space_group": "R-3m", "property": "magnetic ground state among collinear orders", "method": {"name": "r²SCAN", "program": "dft", "known_error": "On compounds whose moments are Gd's in our tests, it told rightly whether a magnet has a net moment or is an antiferromagnet in 74 of 88, and gave a net moment to 14 of the 68 antiferromagnets. Its competing phases and elements may have used any of our builds. Put on one zero, their energies agreed within 0.13 meV per atom in nine of ten, but about one magnetic run in fifty ended in another state."}, "notes": ["The moments are spins alone, and a site's is that within a sphere whose radius is about 0.4 of its atom's shortest bond.", "r²SCAN can choose the wrong magnetic order in a metal."], "caution": "Some of these results are doubtful; see the notes after them.", "structure": {"cell": {"a": 5.622, "c": 13.505}, "sites": [["Gd", "6c", 0, 0, 0.3774], ["Ag", "3a", 0, 0, 0], ["Al", "9d", 0.5, 0, 0.5]], "relaxed_in": "r²SCAN", "starting_structure": "a guess, made by putting other elements into another crystal's structure, and relaxing or resizing it with learned potentials"}, "values": {"magnetic_order": "antiferromagnetic", "kind_of_order_is_decided_in_this_method": true, "net_moment_μB_per_formula_unit": 0.0, "site_moments_μB": {"Gd": [7.36, -7.36], "Ag": [0.03, -0.03]}, "list_of_orders": [{"order": "the ground state's order (spins opposed in all of the Gd–Gd pairs at 3.37 Å and none at 3.45 Å)", "energy_meV_per_magnetic_atom": -19.2}, {"order": "parallel spins", "energy_meV_per_magnetic_atom": 0}, {"order": "spins opposed in none of the Gd–Gd pairs at 3.37 Å and 1/3 at 3.45 Å", "energy_meV_per_magnetic_atom": 9.1}, {"order": "spins opposed in none of the Gd–Gd pairs at 3.37 Å and 2/3 at 3.45 Å", "energy_meV_per_magnetic_atom": 17.5}]}, "ground_state": {"method": "r²SCAN", "program": "dft", "energy_above_hull_meV_per_atom": 0}, "notes_on_the_results": {"notes": ["By their coarse meshes of k-points, the list's energies can be several meV off.", "Spins are opposed in all of the Gd–Gd pairs at 3.31 Å and in none at 3.46 Å. The spins form (001) layers 1.2 to 3.3 Å apart, two up and two down.", "This is the lowest state found from eight collinear starts. The list's distances and energies, per Gd, are from rougher runs with fewer k-points, on the structure relaxed from parallel spins. With the two compared states relaxed and with the full k-points, this state lies 22 meV per Gd below parallel spins. The list leaves out further states, from +27 up."]}}